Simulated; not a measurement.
{"subject": "Segregation of C to the Σ11 (332)[1-10] symmetric tilt boundary of Cu (fcc)", "series": ["Guests at the Σ11 (332)[1-10] symmetric tilt boundary of Cu (fcc), in which the guest changes", "C at the grain boundaries of Cu (fcc), in which the boundary changes", "C at the Σ11 (332)[1-10] symmetric tilt boundary of fcc metals, in which the host changes"], "method": "Plane-wave PAW r²SCAN, at a cutoff of 450 eV, with no spin–orbit coupling, zero-point energy or entropy. The periodic cell has 248 sites and one guest for every 1.20 nm² of the boundary, 10.1 Å from its images. Its size is fixed, and its second boundary, whose atoms are held, is 12.1 Å away. The learned potential PET-MAD proposed forms at the boundary from 68 starts. r²SCAN relaxed 7 of those forms, mostly the likeliest to be lowest. The perfect crystal, in a cell of 108 sites, was searched likewise. The starts had the guest both on sites and in holes, and an atom that it replaces goes to the perfect crystal. A guest beside a vacancy wasn't tried, and a large one may lie lower there. Relaxations ran to 0.015 eV/Å, looser than the program's default, on 4 k-points with a Gaussian smearing of 0.25 eV. Each energy is a single point on 21 k-points, at a smearing of 0.15 eV, with a search for lower electronic states, extrapolated to no smearing. In those the program solves a few k-points and interpolates to the rest, which isn't its default, and the search's trials take a coarser mesh. The other cells' meshes are about as dense. The other methods are such single points on r²SCAN's lowest structures, scaled to their own volume of Cu: PBEsol (390 eV, lengths × 0.9964) and RPBE (390 eV, lengths × 1.0269). Neighbours are an element's atoms up to 1.25 times as far as its nearest. A segregation energy is a form's energy less that of the guest's lowest form in the perfect crystal, so a negative one means that the boundary binds it. Whether the guest would dissolve or precipitate isn't tested.", "known_errors": "In our tests on 14 cases in metals, twice the area moved the lowest segregation energy by 0.04 eV on average (6% of the mean size, and at most 0.20 eV), and the change in the work of separation by 0.05 eV on average (5% of the mean size, and at most 0.39 eV). Harder searches on other potentials found a form over 0.05 eV lower, in the bulk or at the boundary, in none of 40 random cases, and on the faces in 1 of 40.", "lab_check": "This sort missed its lab check, of segregation energies in metals. Differences between guests' enthalpies in one metal were off by 0.43 eV, or 139% of their measured size. The median of three of our higher-energy boundaries stood for a polycrystal. Ours is the lowest site's energy at 0 K, while a measurement is made hot, and averages over many sites.", "clean_boundary": {"method": "r²SCAN", "crystal": "fcc", "sigma": 11, "disorientation_deg": 50.48, "energy_J_m2": 0.771, "excess_volume_A": 0.24, "work_of_separation_J_m2": 2.65, "roomiest_hole_radius_A": 2.02, "roomiest_hole_radius_in_the_bulk_A": 1.79, "repeat_in_coincidence_cells": 1, "found_by": "A search of 1,352 trials on interatomic potentials, ranked by the learned PET-MAD, varied the grains' slide, the boundary's number of atoms and its repeat, at the crystal's composition. r²SCAN relaxed the lowest candidates, and this is the lowest of those that ended soundly, or the simplest that ties with it."}, "in_the_perfect_crystal": [{"form": "interstitial", "r²SCAN": {"nearest_site_of_the_clean_cell_A": 1.79, "guest_to_neighbours_A": {"Cu": [1.9, 1.9, 1.91, 1.91, 1.91, 1.91]}, "guest_Voronoi_volume_A3": 6.9, "largest_move_of_the_host_A": 0.12, "guest_Bader_charge_e": -1.01}}, {"form": "off its site, with one Cu site left empty 1.6 Å away", "r²SCAN": {"site_without_the_guest": {"neighbours": "12 Cu at a mean 2.53 Å", "Voronoi_volume_A3": 11.4}, "guest_off_that_site_A": 1.55, "guest_to_neighbours_A": {"Cu": [1.89, 1.89, 1.89, 1.89, 2.04]}, "guest_Voronoi_volume_A3": 9.7, "largest_move_of_the_host_A": 0.09, "guest_Bader_charge_e": -0.89, "above_the_lowest_eV": 1.0}}], "at_the_boundary": [{"form": "interstitial, 0.5 Å from the plane", "such_places_per_nm2": 6.67, "r²SCAN": {"nearest_site_of_the_clean_cell_A": 2.0, "guest_to_neighbours_A": {"Cu": [2.04, 2.05, 2.05, 2.07, 2.07, 2.14, 2.14, 2.31]}, "guest_Voronoi_volume_A3": 7.9, "largest_move_of_the_host_A": 0.05, "guest_Bader_charge_e": -1.03, "segregation_energy_eV": -0.93}}, {"form": "interstitial, 2.8 Å from the plane", "such_places_per_nm2": 6.67, "r²SCAN": {"nearest_site_of_the_clean_cell_A": 1.65, "guest_to_neighbours_A": {"Cu": [1.88, 1.89, 1.95, 1.95, 2.01, 2.01]}, "guest_Voronoi_volume_A3": 7.5, "largest_move_of_the_host_A": 0.24, "guest_Bader_charge_e": -0.99, "segregation_energy_eV": -0.32}}, {"form": "interstitial, 0.5 Å from the plane", "such_places_per_nm2": 6.67, "r²SCAN": {"nearest_site_of_the_clean_cell_A": 1.72, "guest_to_neighbours_A": {"Cu": [1.9, 1.91, 1.91, 1.93, 1.93, 1.94]}, "guest_Voronoi_volume_A3": 7.1, "largest_move_of_the_host_A": 0.23, "guest_Bader_charge_e": -1.01, "segregation_energy_eV": -0.32}}, {"form": "interstitial, 2.4 Å from the plane", "such_places_per_nm2": 6.67, "r²SCAN": {"nearest_site_of_the_clean_cell_A": 1.7, "guest_to_neighbours_A": {"Cu": [1.9, 1.9, 1.9, 1.9, 1.97, 2.04]}, "guest_Voronoi_volume_A3": 7.3, "largest_move_of_the_host_A": 0.29, "guest_Bader_charge_e": -1.0, "segregation_energy_eV": -0.3}}, {"form": "interstitial, 2.0 Å from the plane", "such_places_per_nm2": 6.67, "r²SCAN": {"nearest_site_of_the_clean_cell_A": 1.7, "guest_to_neighbours_A": {"Cu": [1.92, 1.93, 1.93, 1.95, 1.95, 1.95]}, "guest_Voronoi_volume_A3": 7.3, "largest_move_of_the_host_A": 0.25, "guest_Bader_charge_e": -0.99, "segregation_energy_eV": -0.24}}, {"form": "off its site, 0.4 Å from the plane, with one Cu site left empty 2.1 Å away", "such_places_per_nm2": 6.67, "r²SCAN": {"site_without_the_guest": {"neighbours": "11 Cu at a mean 2.50 Å", "Voronoi_volume_A3": 11.5}, "guest_off_that_site_A": 2.09, "guest_to_neighbours_A": {"Cu": [2.01, 2.01, 2.03, 2.03, 2.06, 2.07, 2.17]}, "guest_Voronoi_volume_A3": 8.4, "largest_move_of_the_host_A": 0.22, "guest_Bader_charge_e": -1.01, "segregation_energy_eV": -0.12}}], "lowest_form": {"segregation_energy_eV": {"r²SCAN": -0.93, "PBEsol": -0.96, "RPBE": -0.64}, "agreement": "The methods agree on the sign. In r²SCAN, PBEsol and RPBE the boundary binds the guest. They span 0.32 eV, or 33% of the largest."}, "cohesion": {"method": "The cell is parted at the weakest cut that was found for the clean boundary (others may be as weak) by 13 Å of vacuum, with a dipole correction, and relaxed. The change in the work of separation is the guest's energy on the faces less that in its lowest form at the boundary (Rice and Wang's measure), so a positive one strengthens it and a negative one embrittles it. This is ideal brittle parting, with no plasticity, and it matters only as far as the guest gathers there. r²SCAN relaxed 5 of the potential's forms on the faces.", "lab_check": "This sort passed its lab check, of the sign of a guest's effect on cohesion in metals. Most of those measurements are loose, and the size of the change is unchecked.", "with_the_guest_in_its_lowest_form_on_or_just_under_either_face": {"form": "added, 0.2 Å beneath the outermost plane of a face", "r²SCAN": {"guest_to_neighbours_A": {"Cu": [1.94, 1.97, 1.97, 2.0, 2.0]}, "largest_move_of_the_host_A": 0.36, "guest_Bader_charge_e": -0.92, "change_in_work_function_eV": 0.13, "segregation_energy_eV": -0.6}, "change_in_work_of_separation_eV_per_guest": {"r²SCAN": 0.33, "PBEsol": 0.39, "RPBE": 0.26}, "at_this_coverage": {"r²SCAN": {"J_m2": 0.04, "percent_of_the_clean_work": 1.7}}, "agreement": "The methods agree on the sign. In r²SCAN, PBEsol and RPBE it raises the work of separation of the boundary. They span 0.13 eV, or 33% of the largest."}, "with_the_guest_left_where_that_cut_finds_it": "the same form"}, "structure": {"about": "The lowest form at the boundary, relaxed in r²SCAN, in Å, from the guest outwards. The boundary is normal to z.", "cell": [[10.113, 0.0, 0.0], [5.057, 11.859, 0.0], [0.0, 0.0, 24.108]], "atoms": "C 0.00 0.00 0.00; Cu 1.28 -0.08 -1.59; Cu -1.28 -0.08 -1.59; Cu -0.01 -0.70 1.93; Cu 1.28 1.28 0.99; Cu -1.29 1.28 1.00; Cu 1.27 -1.72 0.11; Cu -1.28 -1.72 0.11; Cu -0.01 2.01 -1.13; Cu -0.01 -2.44 -1.92; Cu 2.55 -0.70 1.92; Cu -2.57 -0.70 1.92; Cu 2.55 2.03 -1.15; Cu -2.56 2.03 -1.15; Cu 0.00 0.88 -3.51; Cu -0.01 3.56 0.93; Cu 1.26 -2.91 2.22; Cu -1.28 -2.92 2.22; Cu -0.01 2.37 3.10; Cu -0.01 -3.91 0.18; Cu 1.26 0.31 3.73; Cu -1.28 0.31 3.73; Cu 2.53 -2.40 -1.90; Cu -2.54 -2.40 -1.90; Cu 3.80 -0.09 -1.56; Cu -3.80 -0.09 -1.56; Cu 3.80 1.31 1.02; Cu -3.80 1.31 1.02; Cu 3.79 -1.75 0.11; Cu -3.80 -1.75 0.11; Cu 1.26 -1.34 -3.79; Cu -1.27 -1.34 -3.79; Cu 2.53 0.87 -3.48; Cu -2.54 0.87 -3.48; Cu 2.52 3.54 0.92; Cu -2.53 3.53 0.92; Cu 1.26 4.18 -1.08; Cu -1.26 4.18 -1.09; Cu -0.01 -1.84 4.14; Cu 1.26 3.01 -3.19; Cu -1.27 3.01 -3.19; Cu 2.51 2.36 3.08; Cu -2.53 2.36 3.08; Cu 2.51 -3.90 0.17; Cu -2.53 -3.90 0.17; Cu 2.52 -1.84 4.14; Cu -2.53 -1.84 4.14; Cu 1.26 -4.65 -1.96; Cu -1.27 -4.65 -1.96; Cu 3.79 -2.91 2.21; Cu -3.80 -2.91 2.21; Cu 3.79 0.33 3.72; Cu -3.80 0.33 3.72; Cu -0.01 -3.57 -4.07; Cu -5.06 -0.68 1.88; Cu 3.79 -1.33 -3.78; Cu -3.80 -1.33 -3.78; Cu 1.26 4.60 2.81; Cu -1.27 4.60 2.81; Cu 5.05 2.02 -1.13; Cu -0.01 -5.06 2.51; Cu 0.00 -0.28 -5.71; Cu -0.01 1.36 5.56; Cu 3.79 4.20 -1.08; Cu 3.79 3.02 -3.19; Cu 1.26 1.91 -5.42; Cu -1.27 1.91 -5.42; Cu -5.06 -2.40 -1.90; Cu -0.01 5.23 -2.86; Cu 2.52 -3.57 -4.06; Cu -2.54 -3.57 -4.06; Cu 1.26 5.85 0.58; Cu -1.28 5.85 0.58; Cu 1.26 -4.02 4.44; Cu -1.27 -4.02 4.44; Cu 2.52 -5.06 2.51; Cu -2.54 -5.06 2.51; Cu 5.05 0.88 -3.47; Cu 1.26 3.46 5.03; Cu -1.27 3.46 5.03; Cu 1.26 -0.76 6.07; Cu -1.27 -0.76 6.06; Cu 2.52 -0.27 -5.70; Cu 5.05 3.55 0.92; Cu -2.53 -0.27 -5.70; Cu 2.52 1.36 5.56; Cu -2.54 1.36 5.55; Cu -3.80 -4.65 -1.96; Cu 5.05 2.38 3.10; Cu -5.06 -3.92 0.16; Cu 2.52 5.24 -2.86; Cu -2.53 5.24 -2.86; Cu 0.00 4.09 -5.11; Cu 3.78 4.60 2.81; Cu 1.26 -2.47 -6.01; Cu -1.27 -2.47 -6.01; Cu -5.06 -1.83 4.13; Cu 3.79 1.91 -5.41; Cu -3.80 1.91 -5.41; Cu 3.78 5.85 0.59; Cu 2.52 4.09 -5.10; Cu -0.01 -2.95 6.36; Cu -2.53 4.09 -5.11; Cu -3.80 -4.02 4.44; Cu 3.78 -0.75 6.05; Cu 3.78 3.46 5.03; Cu -3.80 -0.75 6.05; Cu -0.01 5.66 4.73; Cu -5.06 -3.57 -4.06; Cu 1.26 -5.62 -4.68; Cu -1.27 -5.62 -4.68; Cu 2.52 -2.95 6.36; Cu -2.53 -2.95 6.36; Cu 3.79 -2.47 -6.00; Cu -3.80 -2.47 -6.00; Cu -5.07 -5.06 2.50; Cu -5.06 -0.27 -5.69; Cu 5.05 1.36 5.55; Cu 6.31 4.20 -1.08; Cu 6.31 3.02 -3.19; Cu 1.26 0.80 -7.62; Cu -1.27 0.80 -7.63; Cu 2.52 5.66 4.73; Cu -2.53 5.66 4.73; Cu 5.05 5.24 -2.86; Cu 1.26 2.40 7.39; Cu -1.27 2.40 7.39; Cu -0.01 2.98 -7.34; Cu -0.01 -4.58 -6.52; Cu -0.01 0.34 8.00; Cu -0.01 -1.39 -7.93; Cu -6.33 -4.65 -1.96; Cu -3.80 -5.62 -4.68; Cu 5.05 4.09 -5.11; Cu 6.31 4.60 2.81; Cu 2.52 2.98 -7.33; Cu -0.01 4.55 6.95; Cu -2.54 2.98 -7.33; Cu 2.52 -4.58 -6.52; Cu -2.54 -4.58 -6.52; Cu 2.52 0.34 8.00; Cu -2.54 0.34 8.00; Cu 2.52 -1.39 -7.93; Cu -2.54 -1.39 -7.93; Cu 1.26 -5.13 6.65; Cu -1.27 -5.13 6.65; Cu 3.79 0.80 -7.62; Cu -3.80 0.80 -7.62; Cu 1.26 -1.89 8.28; Cu -1.27 -1.89 8.28; Cu 6.31 5.85 0.59; Cu 3.79 2.40 7.39; Cu -5.06 -2.95 6.36; Cu -3.80 2.40 7.39; Cu 2.52 4.55 6.96; Cu -2.53 4.55 6.95; Cu -6.33 -4.02 4.44; Cu 6.32 3.46 5.03; Cu 1.26 5.17 -7.02; Cu -1.27 5.17 -7.03; Cu 5.05 5.66 4.73; Cu 1.26 -3.54 -8.36; Cu -1.27 -3.54 -8.36; Cu -3.80 -5.13 6.65; Cu 3.79 -1.89 8.27; Cu -3.80 -1.89 8.27; Cu 5.05 2.98 -7.33; Cu -5.06 -4.57 -6.52; Cu 5.05 0.34 7.99; Cu -5.06 -1.38 -7.92; Cu 3.79 5.17 -7.03; Cu -0.01 -4.09 8.59; Cu -6.32 -5.62 -4.68; Cu 5.05 4.54 6.95; Cu -0.01 1.84 -9.56; Cu -0.01 3.41 9.21; Cu -3.80 -3.53 -8.35; Cu 2.52 -4.09 8.58; Cu -2.54 -4.09 8.58; Cu 1.26 -0.31 -9.84; Cu -1.27 -0.30 -9.84; Cu 2.52 1.84 -9.56; Cu -2.54 1.84 -9.56; Cu 2.52 3.41 9.21; Cu -2.54 3.41 9.21; Cu 1.26 4.04 -9.25; Cu -1.27 4.04 -9.25; Cu -0.01 -0.82 10.16; Cu 1.26 1.42 10.07; Cu -1.27 1.42 10.07; Cu -0.01 -2.52 -10.18; Cu 2.52 -0.82 10.16; Cu -2.54 -0.82 10.16; Cu -6.33 -5.13 6.65; Cu 3.79 -0.31 -9.84; Cu -3.80 -0.31 -9.84; Cu -0.01 -5.59 -8.96; Cu 1.26 5.63 8.87; Cu -1.27 5.63 8.87; Cu 6.32 5.17 -7.03; Cu -5.06 -4.09 8.58; Cu 3.78 4.04 -9.25; Cu 2.52 -2.52 -10.18; Cu -2.54 -2.52 -10.18; Cu 3.79 1.42 10.07; Cu -3.80 1.42 10.07; Cu 2.52 -5.59 -8.96; Cu -2.54 -5.59 -8.96; Cu 5.05 1.84 -9.56; Cu 1.26 -3.13 10.50; Cu -1.27 -3.13 10.50; Cu 5.05 3.41 9.21; Cu -6.33 -3.53 -8.35; Cu 3.79 5.62 8.87; Cu -5.06 -0.82 10.16; Cu -3.80 -3.13 10.50; Cu -5.06 -2.52 -10.18; Cu -5.06 -5.59 -8.96; Cu 1.26 2.81 -11.47; Cu -1.27 2.81 -11.47; Cu 6.31 4.04 -9.25; Cu -0.01 0.70 -11.89; Cu 1.26 4.46 10.98; Cu -1.27 4.46 10.98; Cu 1.26 -4.51 -11.04; Cu -1.27 -4.51 -11.04; Cu 1.26 -1.46 -11.95; Cu -1.27 -1.46 -11.95; Cu -0.01 -5.23 10.92; Cu 2.52 0.70 -11.89; Cu -2.54 0.70 -11.89; Cu -0.01 5.11 -11.12; Cu 6.31 5.62 8.87; Cu 2.52 -5.23 10.92; Cu -2.54 -5.23 10.92; Cu 3.79 2.81 -11.47; Cu -3.80 2.81 -11.47; Cu 3.79 4.46 10.98; Cu 2.52 5.11 -11.12; Cu -2.54 5.11 -11.12; Cu -3.80 -4.51 -11.04; Cu 3.79 -1.46 -11.95; Cu -3.80 -1.46 -11.95; Cu -6.33 -3.13 10.50; Cu 5.05 0.70 -11.89; Cu -5.06 -5.23 10.92; Cu 5.05 5.11 -11.12; Cu 6.31 4.46 10.98; Cu -6.33 -4.51 -11.04"}, "run_times": ["relaxations with the learned potential PET-MAD, which propose the guest's sites, 4 runs (108 to 248 atoms): 87 to 835 s each on 16 vCPUs (Intel Xeon).", "r²SCAN relaxation, 3 runs (108 to 109 atoms): 95 to 179 s each on 8 vCPUs (AMD EPYC).", "r²SCAN single point, with a search for lower electronic states, in the DFT code (108 atoms): 354 s on 16 vCPUs (AMD EPYC).", "r²SCAN single point, with a search for lower electronic states, in the DFT code, 3 runs (109 to 249 atoms): 40 to 117 s each on one H100.", "r²SCAN single point, with a search for lower electronic states, in the DFT code, 2 runs (108 to 248 atoms): 35 to 106 s each on one H200.", "PBEsol stresses of the perfect crystal, for its lattice, in the DFT code (1 atoms): 4 s on 16 vCPUs (AMD EPYC).", "PBEsol single point, with a search for lower electronic states, in the DFT code, 2 runs (108 to 109 atoms): 428 to 594 s each on 8 vCPUs (AMD EPYC).", "RPBE stresses of the perfect crystal, for its lattice, in the DFT code (1 atoms): 5 s on 16 vCPUs (AMD EPYC).", "RPBE single point, with a search for lower electronic states, in the DFT code, 2 runs (108 to 109 atoms): 426 to 596 s each on 8 vCPUs (AMD EPYC).", "r²SCAN relaxation, 9 runs (248 to 249 atoms): 231 to 917 s each on 16 vCPUs (AMD EPYC, Intel Xeon).", "r²SCAN single point, with a search for lower electronic states, in the DFT code, 7 runs (248 to 249 atoms): 1,023 to 4,245 s each on 32 vCPUs (AMD EPYC, Intel Xeon).", "PBEsol single point, with a search for lower electronic states, in the DFT code, 2 runs (248 to 249 atoms): 599 to 1,455 s each on 32 vCPUs (Intel Xeon).", "RPBE single point, with a search for lower electronic states, in the DFT code, 2 runs (248 to 249 atoms): 775 to 1,033 s each on 32 vCPUs (Intel Xeon).", "r²SCAN relaxation (248 atoms): 18 s on one H200.", "r²SCAN relaxation, 3 runs (249 atoms): 399 to 989 s each on 32 vCPUs (AMD EPYC 9755, Intel Xeon).", "r²SCAN relaxation, 4 runs (248 to 249 atoms): 22 to 32 s each on one H100.", "PBEsol single point, with a search for lower electronic states, in the DFT code, 2 runs (248 to 249 atoms): 59 to 61 s each on one H100.", "RPBE single point, with a search for lower electronic states, in the DFT code, 2 runs (248 to 249 atoms): 62 to 80 s each on one H100."]}